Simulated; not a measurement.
{"formula": "TaW2Mo5", "space_group": "I4/mmm", "property": "Bader charges", "method": {"name": "r²SCAN, with Bader's analysis of the density", "program": "our DFT code", "known_error": "In our tests on over 100 crystals, our DFT code's and VASP's mean charges of an element differed by 0.01 e in the median, and by about 0.3 e at most, in perchlorates, where our DFT code's match a calculation with all the electrons."}, "notes": ["Sites are numbered by element in the order of the structure's list, and are given only where an element's atoms differ by 0.05 e or more.", "A Bader charge is not an oxidation state: in a salt it's usually smaller, and in an alloy it also counts how the atoms share the space.", "Our own script averages the atoms' charges, and gives any maximum of the density on a bond between two like atoms of a non-metal or metalloid to those atoms.", "Electrons between the atoms, as in an electride, count as an atom's unless the density has a maximum there.", "The values leave out spin–orbit coupling."], "values": {"mean_charges_e": {"Ta": 0.72, "W": -0.18, "Mo": -0.07}, "charges_of_unlike_sites_e": {"Mo1": 0.05, "Mo2": -0.1}, "mean_basin_volumes_Å3": {"Ta": 14.4, "W": 17.1, "Mo": 15.8}}, "structure": {"cell": {"a": 6.345, "c": 6.341}, "sites": [["Ta", "2a", 0, 0, 0], ["W", "4c", 0, 0.5, 0], ["Mo", "2b", 0, 0, 0.5], ["Mo", "8f", 0.25, 0.25, 0.25]], "relaxed_in": "r²SCAN", "starting_structure": "a guess, made by putting other elements into another crystal's structure, and relaxing or resizing it with learned potentials"}, "ground_state": {"method": "r²SCAN", "program": "our DFT code", "energy_above_hull_meV_per_atom": 6, "magnetic_order": "none"}, "run_times": {"this_property": ["Our DFT code, r²SCAN single point with Bader charges (8 atoms, 9×9×9 k-mesh): 34 s on 4 vCPUs (AMD EPYC)."]}}